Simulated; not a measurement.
{"series": "Thermal ALD on NiAl(100) with AlI3 and then H2", "what_changes": "the metal's precursor", "about": "These values are gathered from the members' own records, and the series may have further members that aren't given here. A pair of members is compared in the methods that have both. The methods disagree on it if two put it in opposite orders, each by more than any stated margin, and it's otherwise too close to tell if one is within that margin. Signs are counted likewise. A percentage is null where the mean size is within the margin. Agreement between methods doesn't show that they're right.", "quantities": [{"quantity": "the lowest temperature at which the precursor by itself goes on depositing its metal, or a carbide, nitride, oxide or phosphide of it, in K", "methods_and_checks": ["Our own mean-field simulations of thermal ALD on one face of the film, every 25 °C from 50 to 650 °C, with rate constants from plane-wave DFT: rev-vdW-DF2's structures and vibrations, and each functional's single points. Doses are 10 Pa of the precursor for 2 s and 100 Pa of each co-reactant for 10 s. optB88-vdW is close kin to rev-vdW-DF2, and RPBE has no dispersion, which can give a molecule a false barrier to landing. The model has only the film's own surface and buries free carbon only where a quantity says so, so it can miss the decomposition that ends a real window. It assumes that by-products never return, so that an uphill cycle can run, that a dose of Si or B limits itself, and that just one layer of a compound film can react in a cycle, and mixes freely. It also assumes that H and a co-reactant's own species don't crowd the precursor's, though in DFT's layers they do. Many windows rest on that, so a note gives rev-vdW-DF2's value with shared crowding where it differs. Each cycle has its own list of steps, whose choice can change a carbon-bearing precursor's growth hundreds of times, and decide whether there is any. A full layer can jam, since a step's products need their whole size in it, which can give a false lack of growth. Growth can be very sensitive to those sizes: making one residue 7% smaller cut one cycle's a hundredfold, and giving fragments that differ only in H their own sizes, in place of one, moved some onsets by over 200 K, in several functionals alike. Growth counts as the film's where it's near its composition, the precursor doesn't go on depositing with its residues, and no one foreign solid stays favoured, with over one atom a nm² of its foreign elements on the face, through all the doses (in unlimited growth, the precursor's) of the last cycle, or of most of the last ones where they swing. One usually is after some dose, so a real film may be impure. Growth doesn't count as self-limited where a longer dose of the precursor, or of a co-reactant with Al or Zn, was found to raise the deposit steeply, to several layers. All four functionals put every checked deposition from a halide, a carbonyl or RuO4 too far uphill, by about half of its enthalpy's mean size, so a lack of growth, or etching, may be false even where they agree. This model missed our pass mark against published processes (70% of each outcome right, and temperatures within 50 K, better than guessing their median and 75% in order). So did an earlier version, whose cases guided its changes. It ran at its own doses, on flat faces, and is fitted to no case, but wasn't built blind to any. Growth counted, self-limited or not, at any temperature that the paper tried, unless one foreign solid stayed favoured. The figures are rev-vdW-DF2's. Its new cases are too few for a pass. Of 6 processes that grew the metal, it grew it in 3, but all of those are just old cases with one more dose. In 6 that grew an oxide or a nitride, it grew no metal, but nothing else either. For 7 precursors, its temperatures of decomposition were a mean 219 K from the published ones (42% of the absolute temperature; +162 K with its sign), or 120 K (23%; +40 K) if their carbon can become graphite, against 85 K for guessing their median. Many of the published ones are only upper bounds, and one is disputed. On the old cases, which are no test of the changes, it grew the metal in 19 of the 24 that did (RPBE in 4, and rev-vdW-DF2 in 2 if every adsorbate crowds every other), and wrongly in 3 of the 11 that didn't. It was off by 78 K (16%; +58 K) in 18 lowest reported temperatures of growth, against 47 K for guessing, and by 267 K (50%; +255 K) in 8 of decomposition, or 126 K (24%; +37 K) with graphite, against 86 K. Temperatures outside 50 to 650 °C count as those ends, and without graphite 9 of the 15 precursors didn't decompose below 650 °C. Most of the processes that grew the metal burn the ligands of Ru, Rh or Ir, and none confirms the model's growth from a chloride, or of a silicide or an aluminide. The model also missed our pass mark on published processes for Co, Cu, Ni, Pt, W and four nitrides, with no silicide or aluminide among them. They were listed beforehand, but the model was then changed after runs on closely related cycles, and a few weren't calculated. In rev-vdW-DF2 it grew the metal in 13 of 15 that did (7 if every adsorbate crowds every other, and 4 in RPBE), though two of those were only a Cu precursor's own decomposition. The count stayed at 13 until more of nitrogen's steps were added, which made it 14, but that came after these results had been seen, so the gain is no test. It grew the metal in just 2 of 12 more that had been set aside as poorer tests. It grew a conducting nitride in 2 of 10 that did, and only from 450 °C. Of 28 that gave an oxide, another nitride or nothing, it wrongly grew the conductor in 11 (4 with that crowding), and nothing in 14. With O₂ or O₃ as the only co-reactant, all 12 processes of Co, Cu, Ni and W really gave oxides, but it gave the metal in 7. It was off by a mean 122 K (23% of the absolute temperature; +89 K with its sign) in 11 lowest reported temperatures of growth, most of all on the nitrides, against 79 K for guessing their median. In 11 temperatures of decomposition, many only bounds and none on Cu or Ni, it was off by 264 K (51%; +264 K), or 135 K (26%; +84 K) with graphite, against 66 K. Those figures count as 650 °C the 2 that didn't grow below that, and the 7 that didn't decompose (1 with graphite)."], "members": [{"member": "Ni(CH2CHCH2)2", "note": "With shared crowding, 823 K. Any metal from the precursor by itself grows at this compound face's rates, though it would soon cover the face, so such growth may be false. The precursor's carbon has no sink in the model's main runs, so any that stays shuts the face, and limits the growth by assumption. A lack of deposition by the precursor alone, or a window's upper end, is therefore no sign that it's stable. In the other limit, if its carbon can also become graphite with no barrier, which may be too easy, the precursor alone first goes on depositing at 575 °C in rev-vdW-DF2. Only bare C atoms and chains become graphite, so any other fragments can jam the face, and delay that by over 100 K.", "rev-vdW-DF2": 848.0, "r²SCAN+rVV10": 923.0, "optB88-vdW": 848.0, "RPBE": 873.0}, {"member": "Ni(CH2CHCH2)Cp", "note": "Any metal from the precursor by itself grows at this compound face's rates, though it would soon cover the face, so such growth may be false. As the precursor lands, a ligand already lets go of much of its hold on the metal, so its binding includes that, and its first barriers aren't those of the whole molecule. Whether a search finds such a form is partly chance, and can make similar precursors' binding differ by over 2 eV. The precursor's carbon has no sink in the model's main runs, so any that stays shuts the face, and limits the growth by assumption. A lack of deposition by the precursor alone, or a window's upper end, is therefore no sign that it's stable. In the other limit, if its carbon can also become graphite with no barrier, which may be too easy, the precursor alone first goes on depositing at 450 °C in rev-vdW-DF2. Only bare C atoms and chains become graphite, so any other fragments can jam the face, and delay that by over 100 K.", "rev-vdW-DF2": 773.0, "r²SCAN+rVV10": 848.0, "optB88-vdW": 798.0, "RPBE": 823.0}, {"member": "Ni(CO)4", "note": "With shared crowding, 398 K. Any metal from the precursor by itself grows at this compound face's rates, though it would soon cover the face, so such growth may be false. The precursor's carbon has no sink in the model's main runs, so any that stays shuts the face, and limits the growth by assumption. A lack of deposition by the precursor alone, or a window's upper end, is therefore no sign that it's stable. In the other limit, if its carbon can also become graphite with no barrier, which may be too easy, the precursor alone first goes on depositing at 125 °C in rev-vdW-DF2. Only bare C atoms and chains become graphite, so any other fragments can jam the face, and delay that by over 100 K. Near or below the simulated amounts of O*, DFT's layers rebuild the face or react, so their saturation is unsure, and a real face may go on reacting.", "rev-vdW-DF2": 373.0, "r²SCAN+rVV10": 423.0, "optB88-vdW": 373.0, "RPBE": 523.0}, {"member": "Ni(EtCp)2", "note": "No temperature can be given in rev-vdW-DF2, r²SCAN+rVV10, optB88-vdW and RPBE. With shared crowding, 873 K. The precursor's carbon has no sink in the model's main runs, so any that stays shuts the face, and limits the growth by assumption. A lack of deposition by the precursor alone, or a window's upper end, is therefore no sign that it's stable. In the other limit, if its carbon can also become graphite with no barrier, which may be too easy, the precursor alone first goes on depositing at 400 °C in rev-vdW-DF2. Only bare C atoms and chains become graphite, so any other fragments can jam the face, and delay that by over 100 K."}, {"member": "Ni(Me-amd)2", "note": "Perhaps lower in rev-vdW-DF2. With shared crowding, 448 K. Any metal from the precursor by itself grows at this compound face's rates, though it would soon cover the face, so such growth may be false. As the precursor lands, a ligand already lets go of much of its hold on the metal, so its binding includes that, and its first barriers aren't those of the whole molecule. Whether a search finds such a form is partly chance, and can make similar precursors' binding differ by over 2 eV. The precursor's carbon has no sink in the model's main runs, so any that stays shuts the face, and limits the growth by assumption. A lack of deposition by the precursor alone, or a window's upper end, is therefore no sign that it's stable. In the other limit, if its carbon can also become graphite with no barrier, which may be too easy, the precursor alone first goes on depositing at 50 °C in rev-vdW-DF2. Only bare C atoms and chains become graphite, so any other fragments can jam the face, and delay that by over 100 K.", "r²SCAN+rVV10": 373.0, "optB88-vdW": 348.0, "RPBE": 348.0}, {"member": "Ni(acac)2", "note": "No temperature can be given in rev-vdW-DF2, r²SCAN+rVV10, optB88-vdW and RPBE. As the precursor lands, a ligand already lets go of much of its hold on the metal, so its binding includes that, and its first barriers aren't those of the whole molecule. Whether a search finds such a form is partly chance, and can make similar precursors' binding differ by over 2 eV. The precursor's carbon has no sink in the model's main runs, so any that stays shuts the face, and limits the growth by assumption. A lack of deposition by the precursor alone, or a window's upper end, is therefore no sign that it's stable. In the other limit, if its carbon can also become graphite with no barrier, which may be too easy, the precursor alone still stops up to 650 °C in rev-vdW-DF2. Other residues, or fragments that don't reach bare C, can still shut the face, so that is no sign of stability either. Near or below the simulated amounts of O*, DFT's layers rebuild the face or react, so their saturation is unsure, and a real face may go on reacting."}, {"member": "Ni(dmap)2", "note": "Perhaps lower in rev-vdW-DF2, r²SCAN+rVV10 and optB88-vdW. With shared crowding, 373 K. Any metal from the precursor by itself grows at this compound face's rates, though it would soon cover the face, so such growth may be false. As the precursor lands, a ligand already lets go of much of its hold on the metal, so its binding includes that, and its first barriers aren't those of the whole molecule. Whether a search finds such a form is partly chance, and can make similar precursors' binding differ by over 2 eV. The precursor's carbon has no sink in the model's main runs, so any that stays shuts the face, and limits the growth by assumption. A lack of deposition by the precursor alone, or a window's upper end, is therefore no sign that it's stable. In the other limit, if its carbon can also become graphite with no barrier, which may be too easy, the precursor alone first goes on depositing at 50 °C in rev-vdW-DF2. Only bare C atoms and chains become graphite, so any other fragments can jam the face, and delay that by over 100 K. Near or below the simulated amounts of O*, DFT's layers rebuild the face or react, so their saturation is unsure, and a real face may go on reacting.", "RPBE": 398.0}, {"member": "Ni(iPr-amd)2", "note": "No temperature can be given in rev-vdW-DF2, r²SCAN+rVV10, optB88-vdW and RPBE. The precursor's carbon has no sink in the model's main runs, so any that stays shuts the face, and limits the growth by assumption. A lack of deposition by the precursor alone, or a window's upper end, is therefore no sign that it's stable. In the other limit, if its carbon can also become graphite with no barrier, which may be too easy, the precursor alone still stops up to 650 °C in rev-vdW-DF2. Other residues, or fragments that don't reach bare C, can still shut the face, so that is no sign of stability either."}, {"member": "Ni(iPr-dad)2", "note": "No temperature can be given in rev-vdW-DF2, r²SCAN+rVV10, optB88-vdW and RPBE. The precursor's carbon has no sink in the model's main runs, so any that stays shuts the face, and limits the growth by assumption. A lack of deposition by the precursor alone, or a window's upper end, is therefore no sign that it's stable. In the other limit, if its carbon can also become graphite with no barrier, which may be too easy, the precursor alone still stops up to 650 °C in rev-vdW-DF2. Other residues, or fragments that don't reach bare C, can still shut the face, so that is no sign of stability either."}, {"member": "Ni(tmeda)Cl2", "note": "With shared crowding, 648 K. Any metal from the precursor by itself grows at this compound face's rates, though it would soon cover the face, so such growth may be false. As the precursor lands, a ligand already lets go of much of its hold on the metal, so its binding includes that, and its first barriers aren't those of the whole molecule. Whether a search finds such a form is partly chance, and can make similar precursors' binding differ by over 2 eV. The precursor's carbon has no sink in the model's main runs, so any that stays shuts the face, and limits the growth by assumption. A lack of deposition by the precursor alone, or a window's upper end, is therefore no sign that it's stable. In the other limit, if its carbon can also become graphite with no barrier, which may be too easy, the precursor alone first goes on depositing at 350 °C in rev-vdW-DF2. Only bare C atoms and chains become graphite, so any other fragments can jam the face, and delay that by over 100 K. Each functional takes free Ni(tmeda)Cl2 at its own lowest spin, with 0 unpaired electrons in rev-vdW-DF2, but 2 in r²SCAN+rVV10 and 2 in RPBE. On the face they all began from rev-vdW-DF2's spin, so one that favours another may bind it too weakly, by up to several tenths of an eV. Near or below the simulated amounts of C*, DFT's layers rebuild the face or react, so their saturation is unsure, and a real face may go on reacting.", "rev-vdW-DF2": 773.0, "r²SCAN+rVV10": 848.0, "optB88-vdW": 773.0, "RPBE": 848.0}, {"member": "NiCl2", "note": "For this halide the functionals may err downhill. rev-vdW-DF2's enthalpy of NiCl2(g) → Ni(s) + Cl2(g) at 25 °C is 0.29 eV, 63% under CCSD(T)'s 0.78 (which uses the metal's measured sublimation), and optB88-vdW's is near it. So their growth, above all by the precursor alone, may be false or begin too cold. Any metal from the precursor by itself grows at this compound face's rates, though it would soon cover the face, so such growth may be false. In rev-vdW-DF2 NiCl2's dose is over 10,000 times its vapour pressure at 50 to 275 °C, so it would probably just condense there. The model doesn't let it, so any growth there may be false.", "rev-vdW-DF2": 523.0, "r²SCAN+rVV10": 923.0, "optB88-vdW": 573.0, "RPBE": 898.0}, {"member": "NiCp(NO)", "note": "No temperature can be given in r²SCAN+rVV10 and optB88-vdW. With shared crowding, none. Any metal from the precursor by itself grows at this compound face's rates, though it would soon cover the face, so such growth may be false. As the precursor lands, a ligand already lets go of much of its hold on the metal, so its binding includes that, and its first barriers aren't those of the whole molecule. Whether a search finds such a form is partly chance, and can make similar precursors' binding differ by over 2 eV. The precursor's carbon has no sink in the model's main runs, so any that stays shuts the face, and limits the growth by assumption. A lack of deposition by the precursor alone, or a window's upper end, is therefore no sign that it's stable. In the other limit, if its carbon can also become graphite with no barrier, which may be too easy, the precursor alone still stops up to 650 °C in rev-vdW-DF2. Other residues, or fragments that don't reach bare C, can still shut the face, so that is no sign of stability either. Near or below the simulated amounts of O*, DFT's layers rebuild the face or react, so their saturation is unsure, and a real face may go on reacting.", "rev-vdW-DF2": 898.0, "RPBE": 923.0}]}, {"quantity": "the lowest temperature at which one dose of the precursor by itself leaves a C atom a nm² in broken ligands, in K", "methods_and_checks": ["Our own mean-field simulations of thermal ALD on one face of the film, every 25 °C from 50 to 650 °C, with rate constants from plane-wave DFT: rev-vdW-DF2's structures and vibrations, and each functional's single points. Doses are 10 Pa of the precursor for 2 s and 100 Pa of each co-reactant for 10 s. optB88-vdW is close kin to rev-vdW-DF2, and RPBE has no dispersion, which can give a molecule a false barrier to landing. The model has only the film's own surface and buries free carbon only where a quantity says so, so it can miss the decomposition that ends a real window. It assumes that by-products never return, so that an uphill cycle can run, that a dose of Si or B limits itself, and that just one layer of a compound film can react in a cycle, and mixes freely. It also assumes that H and a co-reactant's own species don't crowd the precursor's, though in DFT's layers they do. Many windows rest on that, so a note gives rev-vdW-DF2's value with shared crowding where it differs. Each cycle has its own list of steps, whose choice can change a carbon-bearing precursor's growth hundreds of times, and decide whether there is any. A full layer can jam, since a step's products need their whole size in it, which can give a false lack of growth. Growth can be very sensitive to those sizes: making one residue 7% smaller cut one cycle's a hundredfold, and giving fragments that differ only in H their own sizes, in place of one, moved some onsets by over 200 K, in several functionals alike. Growth counts as the film's where it's near its composition, the precursor doesn't go on depositing with its residues, and no one foreign solid stays favoured, with over one atom a nm² of its foreign elements on the face, through all the doses (in unlimited growth, the precursor's) of the last cycle, or of most of the last ones where they swing. One usually is after some dose, so a real film may be impure. Growth doesn't count as self-limited where a longer dose of the precursor, or of a co-reactant with Al or Zn, was found to raise the deposit steeply, to several layers. All four functionals put every checked deposition from a halide, a carbonyl or RuO4 too far uphill, by about half of its enthalpy's mean size, so a lack of growth, or etching, may be false even where they agree. This model missed our pass mark against published processes (70% of each outcome right, and temperatures within 50 K, better than guessing their median and 75% in order). So did an earlier version, whose cases guided its changes. It ran at its own doses, on flat faces, and is fitted to no case, but wasn't built blind to any. Growth counted, self-limited or not, at any temperature that the paper tried, unless one foreign solid stayed favoured. The figures are rev-vdW-DF2's. Its new cases are too few for a pass. Of 6 processes that grew the metal, it grew it in 3, but all of those are just old cases with one more dose. In 6 that grew an oxide or a nitride, it grew no metal, but nothing else either. For 7 precursors, its temperatures of decomposition were a mean 219 K from the published ones (42% of the absolute temperature; +162 K with its sign), or 120 K (23%; +40 K) if their carbon can become graphite, against 85 K for guessing their median. Many of the published ones are only upper bounds, and one is disputed. On the old cases, which are no test of the changes, it grew the metal in 19 of the 24 that did (RPBE in 4, and rev-vdW-DF2 in 2 if every adsorbate crowds every other), and wrongly in 3 of the 11 that didn't. It was off by 78 K (16%; +58 K) in 18 lowest reported temperatures of growth, against 47 K for guessing, and by 267 K (50%; +255 K) in 8 of decomposition, or 126 K (24%; +37 K) with graphite, against 86 K. Temperatures outside 50 to 650 °C count as those ends, and without graphite 9 of the 15 precursors didn't decompose below 650 °C. Most of the processes that grew the metal burn the ligands of Ru, Rh or Ir, and none confirms the model's growth from a chloride, or of a silicide or an aluminide. The model also missed our pass mark on published processes for Co, Cu, Ni, Pt, W and four nitrides, with no silicide or aluminide among them. They were listed beforehand, but the model was then changed after runs on closely related cycles, and a few weren't calculated. In rev-vdW-DF2 it grew the metal in 13 of 15 that did (7 if every adsorbate crowds every other, and 4 in RPBE), though two of those were only a Cu precursor's own decomposition. The count stayed at 13 until more of nitrogen's steps were added, which made it 14, but that came after these results had been seen, so the gain is no test. It grew the metal in just 2 of 12 more that had been set aside as poorer tests. It grew a conducting nitride in 2 of 10 that did, and only from 450 °C. Of 28 that gave an oxide, another nitride or nothing, it wrongly grew the conductor in 11 (4 with that crowding), and nothing in 14. With O₂ or O₃ as the only co-reactant, all 12 processes of Co, Cu, Ni and W really gave oxides, but it gave the metal in 7. It was off by a mean 122 K (23% of the absolute temperature; +89 K with its sign) in 11 lowest reported temperatures of growth, most of all on the nitrides, against 79 K for guessing their median. In 11 temperatures of decomposition, many only bounds and none on Cu or Ni, it was off by 264 K (51%; +264 K), or 135 K (26%; +84 K) with graphite, against 66 K. Those figures count as 650 °C the 2 that didn't grow below that, and the 7 that didn't decompose (1 with graphite)."], "members": [{"member": "Ni(CH2CHCH2)2", "note": "Perhaps lower in rev-vdW-DF2, r²SCAN+rVV10, optB88-vdW and RPBE. With shared crowding, 373 K. Any metal from the precursor by itself grows at this compound face's rates, though it would soon cover the face, so such growth may be false. The precursor's carbon has no sink in the model's main runs, so any that stays shuts the face, and limits the growth by assumption. A lack of deposition by the precursor alone, or a window's upper end, is therefore no sign that it's stable. In the other limit, if its carbon can also become graphite with no barrier, which may be too easy, the precursor alone first goes on depositing at 575 °C in rev-vdW-DF2. Only bare C atoms and chains become graphite, so any other fragments can jam the face, and delay that by over 100 K."}, {"member": "Ni(CH2CHCH2)Cp", "note": "Perhaps lower in rev-vdW-DF2, r²SCAN+rVV10, optB88-vdW and RPBE. With shared crowding, 423 K. Any metal from the precursor by itself grows at this compound face's rates, though it would soon cover the face, so such growth may be false. As the precursor lands, a ligand already lets go of much of its hold on the metal, so its binding includes that, and its first barriers aren't those of the whole molecule. Whether a search finds such a form is partly chance, and can make similar precursors' binding differ by over 2 eV. The precursor's carbon has no sink in the model's main runs, so any that stays shuts the face, and limits the growth by assumption. A lack of deposition by the precursor alone, or a window's upper end, is therefore no sign that it's stable. In the other limit, if its carbon can also become graphite with no barrier, which may be too easy, the precursor alone first goes on depositing at 450 °C in rev-vdW-DF2. Only bare C atoms and chains become graphite, so any other fragments can jam the face, and delay that by over 100 K."}, {"member": "Ni(CO)4", "note": "Perhaps lower in rev-vdW-DF2, optB88-vdW and RPBE. Any metal from the precursor by itself grows at this compound face's rates, though it would soon cover the face, so such growth may be false. The precursor's carbon has no sink in the model's main runs, so any that stays shuts the face, and limits the growth by assumption. A lack of deposition by the precursor alone, or a window's upper end, is therefore no sign that it's stable. In the other limit, if its carbon can also become graphite with no barrier, which may be too easy, the precursor alone first goes on depositing at 125 °C in rev-vdW-DF2. Only bare C atoms and chains become graphite, so any other fragments can jam the face, and delay that by over 100 K. Near or below the simulated amounts of O*, DFT's layers rebuild the face or react, so their saturation is unsure, and a real face may go on reacting.", "r²SCAN+rVV10": 373.0}, {"member": "Ni(EtCp)2", "note": "Perhaps lower in rev-vdW-DF2, r²SCAN+rVV10, optB88-vdW and RPBE. The precursor's carbon has no sink in the model's main runs, so any that stays shuts the face, and limits the growth by assumption. A lack of deposition by the precursor alone, or a window's upper end, is therefore no sign that it's stable. In the other limit, if its carbon can also become graphite with no barrier, which may be too easy, the precursor alone first goes on depositing at 400 °C in rev-vdW-DF2. Only bare C atoms and chains become graphite, so any other fragments can jam the face, and delay that by over 100 K."}, {"member": "Ni(Me-amd)2", "note": "Perhaps lower in rev-vdW-DF2, r²SCAN+rVV10, optB88-vdW and RPBE. Any metal from the precursor by itself grows at this compound face's rates, though it would soon cover the face, so such growth may be false. As the precursor lands, a ligand already lets go of much of its hold on the metal, so its binding includes that, and its first barriers aren't those of the whole molecule. Whether a search finds such a form is partly chance, and can make similar precursors' binding differ by over 2 eV. The precursor's carbon has no sink in the model's main runs, so any that stays shuts the face, and limits the growth by assumption. A lack of deposition by the precursor alone, or a window's upper end, is therefore no sign that it's stable. In the other limit, if its carbon can also become graphite with no barrier, which may be too easy, the precursor alone first goes on depositing at 50 °C in rev-vdW-DF2. Only bare C atoms and chains become graphite, so any other fragments can jam the face, and delay that by over 100 K."}, {"member": "Ni(acac)2", "note": "Perhaps lower in rev-vdW-DF2, r²SCAN+rVV10, optB88-vdW and RPBE. As the precursor lands, a ligand already lets go of much of its hold on the metal, so its binding includes that, and its first barriers aren't those of the whole molecule. Whether a search finds such a form is partly chance, and can make similar precursors' binding differ by over 2 eV. The precursor's carbon has no sink in the model's main runs, so any that stays shuts the face, and limits the growth by assumption. A lack of deposition by the precursor alone, or a window's upper end, is therefore no sign that it's stable. In the other limit, if its carbon can also become graphite with no barrier, which may be too easy, the precursor alone still stops up to 650 °C in rev-vdW-DF2. Other residues, or fragments that don't reach bare C, can still shut the face, so that is no sign of stability either. Near or below the simulated amounts of O*, DFT's layers rebuild the face or react, so their saturation is unsure, and a real face may go on reacting."}, {"member": "Ni(dmap)2", "note": "Perhaps lower in optB88-vdW. With shared crowding, 373 K. Any metal from the precursor by itself grows at this compound face's rates, though it would soon cover the face, so such growth may be false. As the precursor lands, a ligand already lets go of much of its hold on the metal, so its binding includes that, and its first barriers aren't those of the whole molecule. Whether a search finds such a form is partly chance, and can make similar precursors' binding differ by over 2 eV. The precursor's carbon has no sink in the model's main runs, so any that stays shuts the face, and limits the growth by assumption. A lack of deposition by the precursor alone, or a window's upper end, is therefore no sign that it's stable. In the other limit, if its carbon can also become graphite with no barrier, which may be too easy, the precursor alone first goes on depositing at 50 °C in rev-vdW-DF2. Only bare C atoms and chains become graphite, so any other fragments can jam the face, and delay that by over 100 K. Near or below the simulated amounts of O*, DFT's layers rebuild the face or react, so their saturation is unsure, and a real face may go on reacting.", "rev-vdW-DF2": 398.0, "r²SCAN+rVV10": 423.0, "RPBE": 423.0}, {"member": "Ni(iPr-amd)2", "note": "None up to 923 K in RPBE. Perhaps lower in rev-vdW-DF2, r²SCAN+rVV10 and optB88-vdW. The precursor's carbon has no sink in the model's main runs, so any that stays shuts the face, and limits the growth by assumption. A lack of deposition by the precursor alone, or a window's upper end, is therefore no sign that it's stable. In the other limit, if its carbon can also become graphite with no barrier, which may be too easy, the precursor alone still stops up to 650 °C in rev-vdW-DF2. Other residues, or fragments that don't reach bare C, can still shut the face, so that is no sign of stability either."}, {"member": "Ni(iPr-dad)2", "note": "None up to 923 K in RPBE. Perhaps lower in rev-vdW-DF2, r²SCAN+rVV10 and optB88-vdW. The precursor's carbon has no sink in the model's main runs, so any that stays shuts the face, and limits the growth by assumption. A lack of deposition by the precursor alone, or a window's upper end, is therefore no sign that it's stable. In the other limit, if its carbon can also become graphite with no barrier, which may be too easy, the precursor alone still stops up to 650 °C in rev-vdW-DF2. Other residues, or fragments that don't reach bare C, can still shut the face, so that is no sign of stability either."}, {"member": "Ni(tmeda)Cl2", "note": "None up to 923 K in RPBE. Perhaps lower in rev-vdW-DF2 and r²SCAN+rVV10. Any metal from the precursor by itself grows at this compound face's rates, though it would soon cover the face, so such growth may be false. As the precursor lands, a ligand already lets go of much of its hold on the metal, so its binding includes that, and its first barriers aren't those of the whole molecule. Whether a search finds such a form is partly chance, and can make similar precursors' binding differ by over 2 eV. The precursor's carbon has no sink in the model's main runs, so any that stays shuts the face, and limits the growth by assumption. A lack of deposition by the precursor alone, or a window's upper end, is therefore no sign that it's stable. In the other limit, if its carbon can also become graphite with no barrier, which may be too easy, the precursor alone first goes on depositing at 350 °C in rev-vdW-DF2. Only bare C atoms and chains become graphite, so any other fragments can jam the face, and delay that by over 100 K. Each functional takes free Ni(tmeda)Cl2 at its own lowest spin, with 0 unpaired electrons in rev-vdW-DF2, but 2 in r²SCAN+rVV10 and 2 in RPBE. On the face they all began from rev-vdW-DF2's spin, so one that favours another may bind it too weakly, by up to several tenths of an eV. Near or below the simulated amounts of C*, DFT's layers rebuild the face or react, so their saturation is unsure, and a real face may go on reacting.", "optB88-vdW": 348.0}, {"member": "NiCp(NO)", "note": "With shared crowding, 448 K. Any metal from the precursor by itself grows at this compound face's rates, though it would soon cover the face, so such growth may be false. As the precursor lands, a ligand already lets go of much of its hold on the metal, so its binding includes that, and its first barriers aren't those of the whole molecule. Whether a search finds such a form is partly chance, and can make similar precursors' binding differ by over 2 eV. The precursor's carbon has no sink in the model's main runs, so any that stays shuts the face, and limits the growth by assumption. A lack of deposition by the precursor alone, or a window's upper end, is therefore no sign that it's stable. In the other limit, if its carbon can also become graphite with no barrier, which may be too easy, the precursor alone still stops up to 650 °C in rev-vdW-DF2. Other residues, or fragments that don't reach bare C, can still shut the face, so that is no sign of stability either. Near or below the simulated amounts of O*, DFT's layers rebuild the face or react, so their saturation is unsure, and a real face may go on reacting.", "rev-vdW-DF2": 698.0, "r²SCAN+rVV10": 498.0, "optB88-vdW": 848.0, "RPBE": 798.0}]}, {"quantity": "the lowest temperature at which the precursor by itself goes on depositing if its carbon can also become graphite with no barrier, in K", "methods_and_checks": ["Our own mean-field simulations of thermal ALD on one face of the film, every 25 °C from 50 to 650 °C, with rate constants from plane-wave DFT: rev-vdW-DF2's structures and vibrations, and each functional's single points. Doses are 10 Pa of the precursor for 2 s and 100 Pa of each co-reactant for 10 s. optB88-vdW is close kin to rev-vdW-DF2, and RPBE has no dispersion, which can give a molecule a false barrier to landing. The model has only the film's own surface and buries free carbon only where a quantity says so, so it can miss the decomposition that ends a real window. It assumes that by-products never return, so that an uphill cycle can run, that a dose of Si or B limits itself, and that just one layer of a compound film can react in a cycle, and mixes freely. It also assumes that H and a co-reactant's own species don't crowd the precursor's, though in DFT's layers they do. Many windows rest on that, so a note gives rev-vdW-DF2's value with shared crowding where it differs. Each cycle has its own list of steps, whose choice can change a carbon-bearing precursor's growth hundreds of times, and decide whether there is any. A full layer can jam, since a step's products need their whole size in it, which can give a false lack of growth. Growth can be very sensitive to those sizes: making one residue 7% smaller cut one cycle's a hundredfold, and giving fragments that differ only in H their own sizes, in place of one, moved some onsets by over 200 K, in several functionals alike. Growth counts as the film's where it's near its composition, the precursor doesn't go on depositing with its residues, and no one foreign solid stays favoured, with over one atom a nm² of its foreign elements on the face, through all the doses (in unlimited growth, the precursor's) of the last cycle, or of most of the last ones where they swing. One usually is after some dose, so a real film may be impure. Growth doesn't count as self-limited where a longer dose of the precursor, or of a co-reactant with Al or Zn, was found to raise the deposit steeply, to several layers. All four functionals put every checked deposition from a halide, a carbonyl or RuO4 too far uphill, by about half of its enthalpy's mean size, so a lack of growth, or etching, may be false even where they agree. This model missed our pass mark against published processes (70% of each outcome right, and temperatures within 50 K, better than guessing their median and 75% in order). So did an earlier version, whose cases guided its changes. It ran at its own doses, on flat faces, and is fitted to no case, but wasn't built blind to any. Growth counted, self-limited or not, at any temperature that the paper tried, unless one foreign solid stayed favoured. The figures are rev-vdW-DF2's. Its new cases are too few for a pass. Of 6 processes that grew the metal, it grew it in 3, but all of those are just old cases with one more dose. In 6 that grew an oxide or a nitride, it grew no metal, but nothing else either. For 7 precursors, its temperatures of decomposition were a mean 219 K from the published ones (42% of the absolute temperature; +162 K with its sign), or 120 K (23%; +40 K) if their carbon can become graphite, against 85 K for guessing their median. Many of the published ones are only upper bounds, and one is disputed. On the old cases, which are no test of the changes, it grew the metal in 19 of the 24 that did (RPBE in 4, and rev-vdW-DF2 in 2 if every adsorbate crowds every other), and wrongly in 3 of the 11 that didn't. It was off by 78 K (16%; +58 K) in 18 lowest reported temperatures of growth, against 47 K for guessing, and by 267 K (50%; +255 K) in 8 of decomposition, or 126 K (24%; +37 K) with graphite, against 86 K. Temperatures outside 50 to 650 °C count as those ends, and without graphite 9 of the 15 precursors didn't decompose below 650 °C. Most of the processes that grew the metal burn the ligands of Ru, Rh or Ir, and none confirms the model's growth from a chloride, or of a silicide or an aluminide. The model also missed our pass mark on published processes for Co, Cu, Ni, Pt, W and four nitrides, with no silicide or aluminide among them. They were listed beforehand, but the model was then changed after runs on closely related cycles, and a few weren't calculated. In rev-vdW-DF2 it grew the metal in 13 of 15 that did (7 if every adsorbate crowds every other, and 4 in RPBE), though two of those were only a Cu precursor's own decomposition. The count stayed at 13 until more of nitrogen's steps were added, which made it 14, but that came after these results had been seen, so the gain is no test. It grew the metal in just 2 of 12 more that had been set aside as poorer tests. It grew a conducting nitride in 2 of 10 that did, and only from 450 °C. Of 28 that gave an oxide, another nitride or nothing, it wrongly grew the conductor in 11 (4 with that crowding), and nothing in 14. With O₂ or O₃ as the only co-reactant, all 12 processes of Co, Cu, Ni and W really gave oxides, but it gave the metal in 7. It was off by a mean 122 K (23% of the absolute temperature; +89 K with its sign) in 11 lowest reported temperatures of growth, most of all on the nitrides, against 79 K for guessing their median. In 11 temperatures of decomposition, many only bounds and none on Cu or Ni, it was off by 264 K (51%; +264 K), or 135 K (26%; +84 K) with graphite, against 66 K. Those figures count as 650 °C the 2 that didn't grow below that, and the 7 that didn't decompose (1 with graphite)."], "members": [{"member": "Ni(CH2CHCH2)2", "note": "With shared crowding, 823 K. Any metal from the precursor by itself grows at this compound face's rates, though it would soon cover the face, so such growth may be false. The precursor's carbon has no sink in the model's main runs, so any that stays shuts the face, and limits the growth by assumption. A lack of deposition by the precursor alone, or a window's upper end, is therefore no sign that it's stable. In the other limit, if its carbon can also become graphite with no barrier, which may be too easy, the precursor alone first goes on depositing at 575 °C in rev-vdW-DF2. Only bare C atoms and chains become graphite, so any other fragments can jam the face, and delay that by over 100 K.", "rev-vdW-DF2": 848.0, "r²SCAN+rVV10": 923.0, "optB88-vdW": 848.0, "RPBE": 873.0}, {"member": "Ni(CH2CHCH2)Cp", "note": "With shared crowding, 773 K. Any metal from the precursor by itself grows at this compound face's rates, though it would soon cover the face, so such growth may be false. As the precursor lands, a ligand already lets go of much of its hold on the metal, so its binding includes that, and its first barriers aren't those of the whole molecule. Whether a search finds such a form is partly chance, and can make similar precursors' binding differ by over 2 eV. The precursor's carbon has no sink in the model's main runs, so any that stays shuts the face, and limits the growth by assumption. A lack of deposition by the precursor alone, or a window's upper end, is therefore no sign that it's stable. In the other limit, if its carbon can also become graphite with no barrier, which may be too easy, the precursor alone first goes on depositing at 450 °C in rev-vdW-DF2. Only bare C atoms and chains become graphite, so any other fragments can jam the face, and delay that by over 100 K.", "rev-vdW-DF2": 723.0, "r²SCAN+rVV10": 723.0, "optB88-vdW": 698.0, "RPBE": 698.0}, {"member": "Ni(CO)4", "note": "Any metal from the precursor by itself grows at this compound face's rates, though it would soon cover the face, so such growth may be false. The precursor's carbon has no sink in the model's main runs, so any that stays shuts the face, and limits the growth by assumption. A lack of deposition by the precursor alone, or a window's upper end, is therefore no sign that it's stable. In the other limit, if its carbon can also become graphite with no barrier, which may be too easy, the precursor alone first goes on depositing at 125 °C in rev-vdW-DF2. Only bare C atoms and chains become graphite, so any other fragments can jam the face, and delay that by over 100 K. Near or below the simulated amounts of O*, DFT's layers rebuild the face or react, so their saturation is unsure, and a real face may go on reacting.", "rev-vdW-DF2": 398.0, "r²SCAN+rVV10": 448.0, "optB88-vdW": 373.0, "RPBE": 598.0}, {"member": "Ni(EtCp)2", "note": "No temperature can be given in RPBE. With shared crowding, none. The precursor's carbon has no sink in the model's main runs, so any that stays shuts the face, and limits the growth by assumption. A lack of deposition by the precursor alone, or a window's upper end, is therefore no sign that it's stable. In the other limit, if its carbon can also become graphite with no barrier, which may be too easy, the precursor alone first goes on depositing at 400 °C in rev-vdW-DF2. Only bare C atoms and chains become graphite, so any other fragments can jam the face, and delay that by over 100 K.", "rev-vdW-DF2": 673.0, "r²SCAN+rVV10": 723.0, "optB88-vdW": 673.0}, {"member": "Ni(Me-amd)2", "note": "Perhaps lower in rev-vdW-DF2. With shared crowding, 448 K. Any metal from the precursor by itself grows at this compound face's rates, though it would soon cover the face, so such growth may be false. As the precursor lands, a ligand already lets go of much of its hold on the metal, so its binding includes that, and its first barriers aren't those of the whole molecule. Whether a search finds such a form is partly chance, and can make similar precursors' binding differ by over 2 eV. The precursor's carbon has no sink in the model's main runs, so any that stays shuts the face, and limits the growth by assumption. A lack of deposition by the precursor alone, or a window's upper end, is therefore no sign that it's stable. In the other limit, if its carbon can also become graphite with no barrier, which may be too easy, the precursor alone first goes on depositing at 50 °C in rev-vdW-DF2. Only bare C atoms and chains become graphite, so any other fragments can jam the face, and delay that by over 100 K.", "r²SCAN+rVV10": 373.0, "optB88-vdW": 348.0, "RPBE": 348.0}, {"member": "Ni(acac)2", "note": "No temperature can be given in rev-vdW-DF2, r²SCAN+rVV10, optB88-vdW and RPBE. As the precursor lands, a ligand already lets go of much of its hold on the metal, so its binding includes that, and its first barriers aren't those of the whole molecule. Whether a search finds such a form is partly chance, and can make similar precursors' binding differ by over 2 eV. The precursor's carbon has no sink in the model's main runs, so any that stays shuts the face, and limits the growth by assumption. A lack of deposition by the precursor alone, or a window's upper end, is therefore no sign that it's stable. In the other limit, if its carbon can also become graphite with no barrier, which may be too easy, the precursor alone still stops up to 650 °C in rev-vdW-DF2. Other residues, or fragments that don't reach bare C, can still shut the face, so that is no sign of stability either. Near or below the simulated amounts of O*, DFT's layers rebuild the face or react, so their saturation is unsure, and a real face may go on reacting."}, {"member": "Ni(dmap)2", "note": "Perhaps lower in rev-vdW-DF2, r²SCAN+rVV10 and optB88-vdW. With shared crowding, 373 K. Any metal from the precursor by itself grows at this compound face's rates, though it would soon cover the face, so such growth may be false. As the precursor lands, a ligand already lets go of much of its hold on the metal, so its binding includes that, and its first barriers aren't those of the whole molecule. Whether a search finds such a form is partly chance, and can make similar precursors' binding differ by over 2 eV. The precursor's carbon has no sink in the model's main runs, so any that stays shuts the face, and limits the growth by assumption. A lack of deposition by the precursor alone, or a window's upper end, is therefore no sign that it's stable. In the other limit, if its carbon can also become graphite with no barrier, which may be too easy, the precursor alone first goes on depositing at 50 °C in rev-vdW-DF2. Only bare C atoms and chains become graphite, so any other fragments can jam the face, and delay that by over 100 K. Near or below the simulated amounts of O*, DFT's layers rebuild the face or react, so their saturation is unsure, and a real face may go on reacting.", "RPBE": 398.0}, {"member": "Ni(iPr-amd)2", "note": "No temperature can be given in rev-vdW-DF2, r²SCAN+rVV10, optB88-vdW and RPBE. The precursor's carbon has no sink in the model's main runs, so any that stays shuts the face, and limits the growth by assumption. A lack of deposition by the precursor alone, or a window's upper end, is therefore no sign that it's stable. In the other limit, if its carbon can also become graphite with no barrier, which may be too easy, the precursor alone still stops up to 650 °C in rev-vdW-DF2. Other residues, or fragments that don't reach bare C, can still shut the face, so that is no sign of stability either."}, {"member": "Ni(iPr-dad)2", "note": "No temperature can be given in rev-vdW-DF2, r²SCAN+rVV10, optB88-vdW and RPBE. The precursor's carbon has no sink in the model's main runs, so any that stays shuts the face, and limits the growth by assumption. A lack of deposition by the precursor alone, or a window's upper end, is therefore no sign that it's stable. In the other limit, if its carbon can also become graphite with no barrier, which may be too easy, the precursor alone still stops up to 650 °C in rev-vdW-DF2. Other residues, or fragments that don't reach bare C, can still shut the face, so that is no sign of stability either."}, {"member": "Ni(tmeda)Cl2", "note": "With shared crowding, 648 K. Any metal from the precursor by itself grows at this compound face's rates, though it would soon cover the face, so such growth may be false. As the precursor lands, a ligand already lets go of much of its hold on the metal, so its binding includes that, and its first barriers aren't those of the whole molecule. Whether a search finds such a form is partly chance, and can make similar precursors' binding differ by over 2 eV. The precursor's carbon has no sink in the model's main runs, so any that stays shuts the face, and limits the growth by assumption. A lack of deposition by the precursor alone, or a window's upper end, is therefore no sign that it's stable. In the other limit, if its carbon can also become graphite with no barrier, which may be too easy, the precursor alone first goes on depositing at 350 °C in rev-vdW-DF2. Only bare C atoms and chains become graphite, so any other fragments can jam the face, and delay that by over 100 K. Each functional takes free Ni(tmeda)Cl2 at its own lowest spin, with 0 unpaired electrons in rev-vdW-DF2, but 2 in r²SCAN+rVV10 and 2 in RPBE. On the face they all began from rev-vdW-DF2's spin, so one that favours another may bind it too weakly, by up to several tenths of an eV. Near or below the simulated amounts of C*, DFT's layers rebuild the face or react, so their saturation is unsure, and a real face may go on reacting.", "rev-vdW-DF2": 623.0, "r²SCAN+rVV10": 648.0, "optB88-vdW": 623.0, "RPBE": 848.0}, {"member": "NiCp(NO)", "note": "No temperature can be given in rev-vdW-DF2, r²SCAN+rVV10, optB88-vdW and RPBE. Any metal from the precursor by itself grows at this compound face's rates, though it would soon cover the face, so such growth may be false. As the precursor lands, a ligand already lets go of much of its hold on the metal, so its binding includes that, and its first barriers aren't those of the whole molecule. Whether a search finds such a form is partly chance, and can make similar precursors' binding differ by over 2 eV. The precursor's carbon has no sink in the model's main runs, so any that stays shuts the face, and limits the growth by assumption. A lack of deposition by the precursor alone, or a window's upper end, is therefore no sign that it's stable. In the other limit, if its carbon can also become graphite with no barrier, which may be too easy, the precursor alone still stops up to 650 °C in rev-vdW-DF2. Other residues, or fragments that don't reach bare C, can still shut the face, so that is no sign of stability either. Near or below the simulated amounts of O*, DFT's layers rebuild the face or react, so their saturation is unsure, and a real face may go on reacting."}]}, {"quantity": "the width of the film's window of self-limited growth up to 400 °C, in K (25 for each temperature in it)", "methods_and_checks": ["Our own mean-field simulations of thermal ALD on one face of the film, every 25 °C from 50 to 650 °C, with rate constants from plane-wave DFT: rev-vdW-DF2's structures and vibrations, and each functional's single points. Doses are 10 Pa of the precursor for 2 s and 100 Pa of each co-reactant for 10 s. optB88-vdW is close kin to rev-vdW-DF2, and RPBE has no dispersion, which can give a molecule a false barrier to landing. The model has only the film's own surface and buries free carbon only where a quantity says so, so it can miss the decomposition that ends a real window. It assumes that by-products never return, so that an uphill cycle can run, that a dose of Si or B limits itself, and that just one layer of a compound film can react in a cycle, and mixes freely. It also assumes that H and a co-reactant's own species don't crowd the precursor's, though in DFT's layers they do. Many windows rest on that, so a note gives rev-vdW-DF2's value with shared crowding where it differs. Each cycle has its own list of steps, whose choice can change a carbon-bearing precursor's growth hundreds of times, and decide whether there is any. A full layer can jam, since a step's products need their whole size in it, which can give a false lack of growth. Growth can be very sensitive to those sizes: making one residue 7% smaller cut one cycle's a hundredfold, and giving fragments that differ only in H their own sizes, in place of one, moved some onsets by over 200 K, in several functionals alike. Growth counts as the film's where it's near its composition, the precursor doesn't go on depositing with its residues, and no one foreign solid stays favoured, with over one atom a nm² of its foreign elements on the face, through all the doses (in unlimited growth, the precursor's) of the last cycle, or of most of the last ones where they swing. One usually is after some dose, so a real film may be impure. Growth doesn't count as self-limited where a longer dose of the precursor, or of a co-reactant with Al or Zn, was found to raise the deposit steeply, to several layers. All four functionals put every checked deposition from a halide, a carbonyl or RuO4 too far uphill, by about half of its enthalpy's mean size, so a lack of growth, or etching, may be false even where they agree. This model missed our pass mark against published processes (70% of each outcome right, and temperatures within 50 K, better than guessing their median and 75% in order). So did an earlier version, whose cases guided its changes. It ran at its own doses, on flat faces, and is fitted to no case, but wasn't built blind to any. Growth counted, self-limited or not, at any temperature that the paper tried, unless one foreign solid stayed favoured. The figures are rev-vdW-DF2's. Its new cases are too few for a pass. Of 6 processes that grew the metal, it grew it in 3, but all of those are just old cases with one more dose. In 6 that grew an oxide or a nitride, it grew no metal, but nothing else either. For 7 precursors, its temperatures of decomposition were a mean 219 K from the published ones (42% of the absolute temperature; +162 K with its sign), or 120 K (23%; +40 K) if their carbon can become graphite, against 85 K for guessing their median. Many of the published ones are only upper bounds, and one is disputed. On the old cases, which are no test of the changes, it grew the metal in 19 of the 24 that did (RPBE in 4, and rev-vdW-DF2 in 2 if every adsorbate crowds every other), and wrongly in 3 of the 11 that didn't. It was off by 78 K (16%; +58 K) in 18 lowest reported temperatures of growth, against 47 K for guessing, and by 267 K (50%; +255 K) in 8 of decomposition, or 126 K (24%; +37 K) with graphite, against 86 K. Temperatures outside 50 to 650 °C count as those ends, and without graphite 9 of the 15 precursors didn't decompose below 650 °C. Most of the processes that grew the metal burn the ligands of Ru, Rh or Ir, and none confirms the model's growth from a chloride, or of a silicide or an aluminide. The model also missed our pass mark on published processes for Co, Cu, Ni, Pt, W and four nitrides, with no silicide or aluminide among them. They were listed beforehand, but the model was then changed after runs on closely related cycles, and a few weren't calculated. In rev-vdW-DF2 it grew the metal in 13 of 15 that did (7 if every adsorbate crowds every other, and 4 in RPBE), though two of those were only a Cu precursor's own decomposition. The count stayed at 13 until more of nitrogen's steps were added, which made it 14, but that came after these results had been seen, so the gain is no test. It grew the metal in just 2 of 12 more that had been set aside as poorer tests. It grew a conducting nitride in 2 of 10 that did, and only from 450 °C. Of 28 that gave an oxide, another nitride or nothing, it wrongly grew the conductor in 11 (4 with that crowding), and nothing in 14. With O₂ or O₃ as the only co-reactant, all 12 processes of Co, Cu, Ni and W really gave oxides, but it gave the metal in 7. It was off by a mean 122 K (23% of the absolute temperature; +89 K with its sign) in 11 lowest reported temperatures of growth, most of all on the nitrides, against 79 K for guessing their median. In 11 temperatures of decomposition, many only bounds and none on Cu or Ni, it was off by 264 K (51%; +264 K), or 135 K (26%; +84 K) with graphite, against 66 K. Those figures count as 650 °C the 2 that didn't grow below that, and the 7 that didn't decompose (1 with graphite)."], "members": [{"member": "Ni(CH2CHCH2)2", "note": "Any metal from the precursor by itself grows at this compound face's rates, though it would soon cover the face, so such growth may be false. The precursor's carbon has no sink in the model's main runs, so any that stays shuts the face, and limits the growth by assumption. A lack of deposition by the precursor alone, or a window's upper end, is therefore no sign that it's stable. In the other limit, if its carbon can also become graphite with no barrier, which may be too easy, the precursor alone first goes on depositing at 575 °C in rev-vdW-DF2. Only bare C atoms and chains become graphite, so any other fragments can jam the face, and delay that by over 100 K.", "rev-vdW-DF2": 0.0, "r²SCAN+rVV10": 0.0, "optB88-vdW": 0.0, "RPBE": 0.0}, {"member": "Ni(CH2CHCH2)Cp", "note": "Any metal from the precursor by itself grows at this compound face's rates, though it would soon cover the face, so such growth may be false. As the precursor lands, a ligand already lets go of much of its hold on the metal, so its binding includes that, and its first barriers aren't those of the whole molecule. Whether a search finds such a form is partly chance, and can make similar precursors' binding differ by over 2 eV. The precursor's carbon has no sink in the model's main runs, so any that stays shuts the face, and limits the growth by assumption. A lack of deposition by the precursor alone, or a window's upper end, is therefore no sign that it's stable. In the other limit, if its carbon can also become graphite with no barrier, which may be too easy, the precursor alone first goes on depositing at 450 °C in rev-vdW-DF2. Only bare C atoms and chains become graphite, so any other fragments can jam the face, and delay that by over 100 K.", "rev-vdW-DF2": 0.0, "r²SCAN+rVV10": 0.0, "optB88-vdW": 0.0, "RPBE": 0.0}, {"member": "Ni(CO)4", "note": "Any metal from the precursor by itself grows at this compound face's rates, though it would soon cover the face, so such growth may be false. The precursor's carbon has no sink in the model's main runs, so any that stays shuts the face, and limits the growth by assumption. A lack of deposition by the precursor alone, or a window's upper end, is therefore no sign that it's stable. In the other limit, if its carbon can also become graphite with no barrier, which may be too easy, the precursor alone first goes on depositing at 125 °C in rev-vdW-DF2. Only bare C atoms and chains become graphite, so any other fragments can jam the face, and delay that by over 100 K. Near or below the simulated amounts of O*, DFT's layers rebuild the face or react, so their saturation is unsure, and a real face may go on reacting.", "rev-vdW-DF2": 0.0, "r²SCAN+rVV10": 0.0, "optB88-vdW": 0.0, "RPBE": 0.0}, {"member": "Ni(EtCp)2", "note": "The precursor's carbon has no sink in the model's main runs, so any that stays shuts the face, and limits the growth by assumption. A lack of deposition by the precursor alone, or a window's upper end, is therefore no sign that it's stable. In the other limit, if its carbon can also become graphite with no barrier, which may be too easy, the precursor alone first goes on depositing at 400 °C in rev-vdW-DF2. Only bare C atoms and chains become graphite, so any other fragments can jam the face, and delay that by over 100 K.", "rev-vdW-DF2": 0.0, "r²SCAN+rVV10": 0.0, "optB88-vdW": 0.0, "RPBE": 0.0}, {"member": "Ni(Me-amd)2", "note": "Any metal from the precursor by itself grows at this compound face's rates, though it would soon cover the face, so such growth may be false. As the precursor lands, a ligand already lets go of much of its hold on the metal, so its binding includes that, and its first barriers aren't those of the whole molecule. Whether a search finds such a form is partly chance, and can make similar precursors' binding differ by over 2 eV. The precursor's carbon has no sink in the model's main runs, so any that stays shuts the face, and limits the growth by assumption. A lack of deposition by the precursor alone, or a window's upper end, is therefore no sign that it's stable. In the other limit, if its carbon can also become graphite with no barrier, which may be too easy, the precursor alone first goes on depositing at 50 °C in rev-vdW-DF2. Only bare C atoms and chains become graphite, so any other fragments can jam the face, and delay that by over 100 K. Growth counts as self-limited at 425 to 475 °C in rev-vdW-DF2; 250 to 500 °C in r²SCAN+rVV10; 400 to 475 °C in optB88-vdW, though it's unlimited at a lower temperature. Only thresholds tell the two apart, so it may still rise in step with the dose.", "rev-vdW-DF2": 0.0, "r²SCAN+rVV10": 0.0, "optB88-vdW": 0.0, "RPBE": 0.0}, {"member": "Ni(acac)2", "note": "As the precursor lands, a ligand already lets go of much of its hold on the metal, so its binding includes that, and its first barriers aren't those of the whole molecule. Whether a search finds such a form is partly chance, and can make similar precursors' binding differ by over 2 eV. The precursor's carbon has no sink in the model's main runs, so any that stays shuts the face, and limits the growth by assumption. A lack of deposition by the precursor alone, or a window's upper end, is therefore no sign that it's stable. In the other limit, if its carbon can also become graphite with no barrier, which may be too easy, the precursor alone still stops up to 650 °C in rev-vdW-DF2. Other residues, or fragments that don't reach bare C, can still shut the face, so that is no sign of stability either. Near or below the simulated amounts of O*, DFT's layers rebuild the face or react, so their saturation is unsure, and a real face may go on reacting.", "rev-vdW-DF2": 0.0, "r²SCAN+rVV10": 0.0, "optB88-vdW": 0.0, "RPBE": 0.0}, {"member": "Ni(dmap)2", "note": "Any metal from the precursor by itself grows at this compound face's rates, though it would soon cover the face, so such growth may be false. As the precursor lands, a ligand already lets go of much of its hold on the metal, so its binding includes that, and its first barriers aren't those of the whole molecule. Whether a search finds such a form is partly chance, and can make similar precursors' binding differ by over 2 eV. The precursor's carbon has no sink in the model's main runs, so any that stays shuts the face, and limits the growth by assumption. A lack of deposition by the precursor alone, or a window's upper end, is therefore no sign that it's stable. In the other limit, if its carbon can also become graphite with no barrier, which may be too easy, the precursor alone first goes on depositing at 50 °C in rev-vdW-DF2. Only bare C atoms and chains become graphite, so any other fragments can jam the face, and delay that by over 100 K. Near or below the simulated amounts of O*, DFT's layers rebuild the face or react, so their saturation is unsure, and a real face may go on reacting.", "rev-vdW-DF2": 0.0, "r²SCAN+rVV10": 0.0, "optB88-vdW": 0.0, "RPBE": 0.0}, {"member": "Ni(iPr-amd)2", "note": "The precursor's carbon has no sink in the model's main runs, so any that stays shuts the face, and limits the growth by assumption. A lack of deposition by the precursor alone, or a window's upper end, is therefore no sign that it's stable. In the other limit, if its carbon can also become graphite with no barrier, which may be too easy, the precursor alone still stops up to 650 °C in rev-vdW-DF2. Other residues, or fragments that don't reach bare C, can still shut the face, so that is no sign of stability either.", "rev-vdW-DF2": 0.0, "r²SCAN+rVV10": 0.0, "optB88-vdW": 0.0, "RPBE": 0.0}, {"member": "Ni(iPr-dad)2", "note": "The precursor's carbon has no sink in the model's main runs, so any that stays shuts the face, and limits the growth by assumption. A lack of deposition by the precursor alone, or a window's upper end, is therefore no sign that it's stable. In the other limit, if its carbon can also become graphite with no barrier, which may be too easy, the precursor alone still stops up to 650 °C in rev-vdW-DF2. Other residues, or fragments that don't reach bare C, can still shut the face, so that is no sign of stability either.", "rev-vdW-DF2": 0.0, "r²SCAN+rVV10": 0.0, "optB88-vdW": 0.0, "RPBE": 0.0}, {"member": "Ni(tmeda)Cl2", "note": "Any metal from the precursor by itself grows at this compound face's rates, though it would soon cover the face, so such growth may be false. As the precursor lands, a ligand already lets go of much of its hold on the metal, so its binding includes that, and its first barriers aren't those of the whole molecule. Whether a search finds such a form is partly chance, and can make similar precursors' binding differ by over 2 eV. The precursor's carbon has no sink in the model's main runs, so any that stays shuts the face, and limits the growth by assumption. A lack of deposition by the precursor alone, or a window's upper end, is therefore no sign that it's stable. In the other limit, if its carbon can also become graphite with no barrier, which may be too easy, the precursor alone first goes on depositing at 350 °C in rev-vdW-DF2. Only bare C atoms and chains become graphite, so any other fragments can jam the face, and delay that by over 100 K. Each functional takes free Ni(tmeda)Cl2 at its own lowest spin, with 0 unpaired electrons in rev-vdW-DF2, but 2 in r²SCAN+rVV10 and 2 in RPBE. On the face they all began from rev-vdW-DF2's spin, so one that favours another may bind it too weakly, by up to several tenths of an eV. Near or below the simulated amounts of C*, DFT's layers rebuild the face or react, so their saturation is unsure, and a real face may go on reacting.", "rev-vdW-DF2": 0.0, "r²SCAN+rVV10": 0.0, "optB88-vdW": 0.0, "RPBE": 0.0}, {"member": "NiCl2", "note": "For this halide the functionals may err downhill. rev-vdW-DF2's enthalpy of NiCl2(g) → Ni(s) + Cl2(g) at 25 °C is 0.29 eV, 63% under CCSD(T)'s 0.78 (which uses the metal's measured sublimation), and optB88-vdW's is near it. So their growth, above all by the precursor alone, may be false or begin too cold. Any metal from the precursor by itself grows at this compound face's rates, though it would soon cover the face, so such growth may be false. In rev-vdW-DF2 NiCl2's dose is over 10,000 times its vapour pressure at 50 to 275 °C, so it would probably just condense there. The model doesn't let it, so any growth there may be false.", "rev-vdW-DF2": 0.0, "r²SCAN+rVV10": 0.0, "optB88-vdW": 0.0, "RPBE": 0.0}, {"member": "NiCp(NO)", "note": "Any metal from the precursor by itself grows at this compound face's rates, though it would soon cover the face, so such growth may be false. As the precursor lands, a ligand already lets go of much of its hold on the metal, so its binding includes that, and its first barriers aren't those of the whole molecule. Whether a search finds such a form is partly chance, and can make similar precursors' binding differ by over 2 eV. The precursor's carbon has no sink in the model's main runs, so any that stays shuts the face, and limits the growth by assumption. A lack of deposition by the precursor alone, or a window's upper end, is therefore no sign that it's stable. In the other limit, if its carbon can also become graphite with no barrier, which may be too easy, the precursor alone still stops up to 650 °C in rev-vdW-DF2. Other residues, or fragments that don't reach bare C, can still shut the face, so that is no sign of stability either. Near or below the simulated amounts of O*, DFT's layers rebuild the face or react, so their saturation is unsure, and a real face may go on reacting.", "rev-vdW-DF2": 0.0, "r²SCAN+rVV10": 0.0, "optB88-vdW": 0.0, "RPBE": 0.0}], "agreement": {"margin": 25.0, "all methods but RPBE": {"on_each_member's_sign": {"agree": 0, "disagree": 0, "too_close_to_tell": 12}, "on_each_pair's_order": {"agree": 0, "disagree": 0, "too_close_to_tell": 66}}, "all methods": {"on_each_member's_sign": {"agree": 0, "disagree": 0, "too_close_to_tell": 12}, "on_each_pair's_order": {"agree": 0, "disagree": 0, "too_close_to_tell": 66}}, "r²SCAN+rVV10 against rev-vdW-DF2": {"on_each_member's_sign": {"agree": 0, "disagree": 0, "too_close_to_tell": 12}, "on_each_pair's_order": {"agree": 0, "disagree": 0, "too_close_to_tell": 66}, "mean_difference": 0.0, "mean_absolute_difference_as_percent_of_the_mean_size": null, "mean_absolute_difference_in_changes_between_members_as_percent_of_their_mean_size": null}, "optB88-vdW against rev-vdW-DF2": {"on_each_member's_sign": {"agree": 0, "disagree": 0, "too_close_to_tell": 12}, "on_each_pair's_order": {"agree": 0, "disagree": 0, "too_close_to_tell": 66}, "mean_difference": 0.0, "mean_absolute_difference_as_percent_of_the_mean_size": null, "mean_absolute_difference_in_changes_between_members_as_percent_of_their_mean_size": null}, "RPBE against rev-vdW-DF2": {"on_each_member's_sign": {"agree": 0, "disagree": 0, "too_close_to_tell": 12}, "on_each_pair's_order": {"agree": 0, "disagree": 0, "too_close_to_tell": 66}, "mean_difference": 0.0, "mean_absolute_difference_as_percent_of_the_mean_size": null, "mean_absolute_difference_in_changes_between_members_as_percent_of_their_mean_size": null}}}]}